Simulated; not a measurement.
{"formula": "Zr2At3Cl3", "space_group": "Amm2", "property": "effective masses", "method": {"name": "r²SCAN+rVV10 without spin–orbit coupling or phonons, as the bare bands' conductivity masses, averaged over each edge's carriers at 300 K", "program": "The DFT code and BoltzTraP2 26.3.1"}, "notes": ["A carrier's mass is the harmonic mean over directions.", "The distance to the next band is the least at one k-point, among the states within 0.1 eV of the edge.", "Spin–orbit coupling on its heavy atoms can change the masses markedly.", "Coordinates of k are in the reciprocal axes of the conventional cell.", "The remaining notes are on the crystal's structure and ground state.", "Nearly all the compounds of At from which the hull is built are copies of like elements' compounds, so a missing competing phase is likelier than usual.", "Spin–orbit coupling, left out unless a result names it, is strong in At. In our r²SCAN tests it raised four astatides' formation energies by 0.2 eV per At atom, lowered KAtF₄'s by as much, and narrowed the astatides' gaps by up to 0.9 eV."], "caution": "Some of these results are doubtful; see the notes after them.", "structure": {"cell": {"a": 6.298, "b": 12.189, "c": 7.346}, "sites": [["Zr", "4c", 0.2374, 0, 0], ["At", "2a", 0, 0, 0.3483], ["At", "4e", 0.5, 0.1845, 0.1484], ["Cl", "2b", 0.5, 0, 0.7264], ["Cl", "4d", 0, 0.1399, 0.8395]], "relaxed_in": "r²SCAN+rVV10", "starting_structure": "a guess, made by putting other elements into another crystal's structure, with its cell estimated from like compounds, by learned potentials and a fit to DFT's volumes"}, "values": {"electron_mass_mₑ": 1.9, "electron_masses_by_direction_mₑ": {"along b": 1.4, "along c": 1.6, "along a": 4.2}, "electron_density_of_states_mass_mₑ": 3.5, "effective_density_of_conduction_states_at_300_K_per_cm3": 1.6e+20, "conduction_bottom_at": "zone-boundary point k = (0, 0.5, 0.5)", "distance_to_the_next_conduction_band_eV": 0.18, "hole_mass_mₑ": 0.27, "hole_masses_by_direction_mₑ": {"along a": 0.092, "along b": 6.6, "along c": 7.5}, "hole_density_of_states_mass_mₑ": 2.2, "effective_density_of_valence_states_at_300_K_per_cm3": 8.3e+19, "valence_top_at": "near k = (0.5, 1, 0.28)", "distance_to_the_next_valence_band_eV": 1.91}, "ground_state": {"method": "r²SCAN+rVV10", "program": "dft", "energy_above_hull_meV_per_atom": 29, "magnetic_order": "none"}, "notes_on_the_results": {"notes": ["HSE06 puts the conduction bottom at zone-boundary point k = (0.5, 0, 0), so the electrons' masses may differ from these.", "HSE06 puts the valence top at zone-boundary point k = (0.5, 1, 0), so the holes' masses may differ from these.", "The gap of these bands, 0.23 eV, is well under HSE06's with spin–orbit coupling, 0.70, so a light band's mass is probably too light.", "The remaining notes are on the crystal's structure and ground state.", "In r²SCAN+rVV10, a gap as narrow as this crystal's is often half the real one, or less."], "on_the_method": {"known_error": "These bands' gap is far from HSE06's, which our tests don't cover, and a light band's mass can then be off by a factor of two or more."}}, "run_times": {"this_property": ["r²SCAN+rVV10 single point with band energies, 2 runs (8 atoms, 96 k-points): 37 s (bands at 1 k-point) and 67 s (bands at 45 k-points) on 4 vCPUs (Intel Xeon).", "r²SCAN+rVV10 single point with band energies, 5 runs (8 atoms, 96 k-points): from 23 s to 86 s (both of those: bands at 320 k-points) on 16 vCPUs, summing to 4.5 min.", "BoltzTraP2, band interpolation and Boltzmann transport (8 atoms, 3 bands, 759 irreducible k-points): 23 s on 4 vCPUs (AMD EPYC).", "Together these used 80 vCPU-minutes."]}}